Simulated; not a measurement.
{"material": "P4mm PbTiO₃(100) on Fdd2 PtF₄(100)", "family": "junctions of semiconductors and insulators", "design": {"substrate": "PtF4", "film": "PbTiO3", "fit": 1}, "method": "One abrupt interface between two stoichiometric slabs in vacuum, at 0 K, with the film strained to the substrate. Indices are on the axes of each space group's standard setting. Each crystal was relaxed beforehand in r²SCAN+rVV10 in VASP. The learned potential PET-MAD ranked its faces and endings, and with D3 chose the arrangement, and but for magnetic metals and some other magnets set the film's thinning and inner displacements and each slab's far face, which DFT holds as they are. r²SCAN+rVV10 in our DFT code (PAW, 480 eV, dipole correction) relaxed up to 6 Å on each side of the interface, and the same atoms of each slab alone, for up to three pairs of endings. The values are those of the pair with the highest work of separation less the cost of its two cuts, which is the potential's less what the bare slabs gain in DFT. Band edges are those of the unstrained bulk crystals in HSE06, plus any spin–orbit shift from r²SCAN in VASP, lined up by the atoms' potentials in each slab's middle, and followed to the interface along any field there.", "check_against_measurements": {"summary": "The valence offsets were compared with published measurements on 103 pairs, whatever face was measured, and the conduction offsets on 40, many of them derived from measured gaps. They were 0.91 and 0.93 eV off (root mean square). Half of the valence offsets were within 0.38 eV, but 19 missed by over 1 eV, and the worst by 3.9 eV. Sorted afterwards, those with a face that is said to be made neutral by a partly filled plane, or with a warning of a field, did no better than predicting no change, and those with a gap of over 6 eV were about 1.2 eV off. The work and the dipole are unchecked. About a fifth of the library was added after this comparison: most of its magnets, ordered alloys and semimetals, every crystal of over 24 atoms, and those with Pr, Nd or a noble gas.", "properties": {"valence offset": {"bar": "missed, with a mean error in a change of 0.92 eV, against a bar of 0.35 and 1.76 for predicting no change", "least_change_taken_as_resolved": "0.95 eV"}, "conduction offset": {"bar": "missed, with a mean error in a change of 0.70 eV, against a bar of 0.35 and 1.42 for predicting no change", "least_change_taken_as_resolved": "0.95 eV"}}}, "warnings": ["Nothing tests how far the two crystals would react in time, or whether this interface could be grown. Other faces, endings or oxygen contents can give very different values."], "caution": "Some of these results are doubtful; see the notes after them.", "substrate": {"formula": "PtF4", "space_group": "Fdd2", "lattice_lengths_A": [9.236, 9.595, 5.534], "face": "(100)", "cells_in_the_ending": 1, "outer_planes_before_relaxing": "F₂, Pt at 1.2 Å, F₄ at 2.3 Å (the cut goes through a plane of F₄, and leaves it partly filled, with F₂)", "on_the_relaxed_bare_face": "each element's outermost atom lies at a depth of 0.0 Å for F and 1.4 Å for Pt", "hse06_gap_eV": 3.3, "r2scan_rvv10_gap_without_spin_orbit_coupling_eV": 1.82, "spin_orbit_coupling_included": true, "bare_ionisation_energy_eV": 11.74, "bare_electron_affinity_eV": 8.43}, "film": {"formula": "PbTiO3", "space_group": "P4mm", "lattice_lengths_A": [3.895, 3.895, 4.133], "face": "(100)", "cells_in_the_ending": 1, "outer_planes_before_relaxing": "TiO₂, PbO at 1.9 Å", "on_the_relaxed_bare_face": "each element's outermost atom lies at a depth of 0.0 Å for O, 0.1 Å for Ti and 1.8 Å for Pb", "note": "The lattice lengths are the unstrained crystal's, and the bare levels the strained film's.", "hse06_gap_eV": 2.86, "r2scan_rvv10_gap_without_spin_orbit_coupling_eV": 2.0, "spin_orbit_coupling_included": true, "bare_ionisation_energy_eV": 6.13, "bare_electron_affinity_eV": 3.27}, "fit": "5 cells of PbTiO₃(100) on 3 of PtF₄(100), with [011] along [011], in 79.6 Å² and 245 atoms; the film is strained by +3.0% and −3.9% in the plane and +0.4% along its normal", "values": {"valence_offset_eV": 1.1, "conduction_offset_eV": 0.66, "work_of_separation_J_per_m2": 1.09, "shortest_distance_across_A": 1.77, "interface_dipole_eV": -4.5, "alignment": "staggered (type II), with the lower conduction edge in PtF₄ and the higher valence edge in PbTiO₃"}, "standard_errors": {"work_of_separation_J_per_m2": 0.15, "valence_offset_eV": 0.48, "conduction_offset_eV": 0.48, "interface_dipole_eV": 0.09, "shortest_distance_across_A": 0.37}, "definitions": {"valence_offset_eV": "The film's valence edge less the substrate's.", "conduction_offset_eV": "The film's conduction edge less the substrate's.", "work_of_separation_J_per_m2": "The energy to part the interface into two relaxed slabs, with the film still strained.", "shortest_distance_across_A": "The shortest distance between an atom of the substrate and one of the film.", "interface_dipole_eV": "How far joining raises the film's levels against the substrate's, from where a common vacuum level puts them.", "standard_errors": "Rough allowances for tied endings, a field in a slab, charge in r²SCAN's bands or a semimetal's gap on the k-mesh. They aren't statistical, and leave out the method's own error."}, "search": ["the learned potential PET-MAD, with D3's dispersion, relaxed 48 placings of 2 pairs of endings, and has a work of separation of 1.35 J/m² for this one", "PtF₄ ends, before relaxing and in one cell of its face, in F₂, Pt at 1.2 Å, F₄ at 2.3 Å (the cut goes through a plane of F₄, and leaves it partly filled, with F₂)", "PbTiO₃ ends, before relaxing and in one cell of its face, in TiO₂, PbO at 1.9 Å"], "other_endings": ["in the same DFT with PbTiO₃ ending in PbO, TiO₂ at 1.9 Å, which ranks 0.29 J/m² behind: valence offset +2.06 eV, conduction offset +1.61 eV, dipole −4.54 eV and work of separation 0.80 J/m², with a bare ionisation energy of 5.14 eV for PbTiO₃ and Pb–F nearest across (its joined cell's furthest atom, of F, moved 3.41 Å; less sure, for a field in a slab, next to no gap in the joined cell, states deep in a bare slab's gap, a rearranged joined cell and a rearranged bare slab)", "another pair of endings ties with the first, in this ranking or in the potential's alone, so its values could have come first"], "bonding": "shortest distance across 1.77 Å (Ti–F, the film's atom first); contacts within 1.17 times their covalent radii and 0.7 Å of both atoms' shortest: Ti–F 6.3 per nm² at 1.77–2.15 Å, O–Pt 2.5 per nm² at 2.00–2.03 Å", "structure": {"cell_A": [[-2.767, 4.798, 0.0], [-13.834, -4.798, 0.0], [0.0, 0.0, 51.2]], "symbols": "F F Pt F F F F Pt F F F F Pt F F F F Pt F F F F Pt F F F F Pt F F F F Pt F F F F Pt F F F F Pt F F F F Pt F F F F Pt F F F F Pt F F F F Pt F F F F Pt F F F F Pt F F F F Pt F F F F Pt F F F F Pt F F F F Pt F F F F Pt F F F F Pt F F F F Pt F F F F Pt F F F F Pt F F Pb O Ti O O Pb O Ti O O Pb O Ti O O Pb O Ti O O Pb O Ti O O Pb O Ti O O Pb O Ti O O Pb O Ti O O Pb O Ti O O Pb O Ti O O Pb O Ti O O Pb O Ti O O Pb O Ti O O Pb O Ti O O Pb O Ti O O Pb O Ti O O Pb O Ti O O Pb O Ti O O Pb O Ti O O Pb O Ti O O Pb O Ti O O Pb O Ti O O Pb O Ti O O Pb O Ti O O Pb O Ti O O", "substrate_atoms": 120, "positions_from_the_learned_potential_A": [[-7.93, 0.11, 6.76], [-6.62, -2.27, 7.04], [-7.12, -0.84, 8.14], [-11.03, 0.09, 7.84], [-7.75, 0.69, 9.3], [-6.2, -1.85, 9.6], [-6.18, 3.02, 8.52], [-7.13, 2.36, 10.16], [-5.51, 1.65, 10.83], [-8.29, 1.69, 11.68], [-4.12, -0.73, 11.23], [-4.21, 4.08, 11.6], [-8.33, 0.0, 12.69], [-7.05, 0.8, 13.82], [-9.8, 0.81, 13.83], [-5.65, 3.21, 13.85], [-5.67, -1.6, 13.86], [-4.18, 2.4, 14.99], [-8.44, 1.6, 16.13], [-5.65, 1.59, 16.13], [-4.27, 3.98, 16.16], [-4.29, -0.8, 16.16], [-5.56, 0.0, 17.3], [-9.82, 0.8, 18.44], [-7.04, 0.81, 18.44], [-5.65, -1.59, 18.47], [-5.67, 3.2, 18.47], [-6.95, 2.4, 19.61], [-5.63, 1.56, 20.66], [-8.43, 1.47, 20.7], [-4.25, -0.75, 20.64], [-4.15, 4.0, 20.74], [-8.31, 0.0, 22.02], [-6.91, 0.83, 22.94], [-9.53, 0.89, 23.51], [-5.75, 3.03, 22.72], [-5.69, -1.73, 22.64], [-4.62, 2.09, 24.05], [-7.62, 2.13, 25.08], [-5.21, 3.56, 25.22], [-2.39, 0.11, 6.76], [-3.85, 2.53, 7.04], [-4.35, 3.96, 8.14], [-5.49, 0.09, 7.84], [-2.22, 0.69, 9.3], [-3.44, 2.95, 9.6], [-14.48, -1.78, 8.52], [-1.59, 2.36, 10.16], [-13.82, -3.15, 10.83], [-2.76, 1.69, 11.68], [-15.18, -0.73, 11.23], [-12.52, -0.71, 11.6], [-2.8, 0.0, 12.69], [-1.52, 0.8, 13.82], [-4.27, 0.81, 13.83], [-13.95, -1.59, 13.85], [-2.9, 3.2, 13.86], [-12.48, -2.4, 14.99], [-2.9, 1.6, 16.13], [-13.95, -3.21, 16.13], [-12.57, -0.81, 16.16], [-15.36, -0.8, 16.16], [-0.03, 0.0, 17.3], [-4.29, 0.8, 18.44], [-1.5, 0.81, 18.44], [-2.89, 3.21, 18.47], [-13.97, -1.6, 18.47], [-1.41, 2.4, 19.61], [-13.96, -3.17, 20.75], [-2.81, 1.63, 20.86], [-15.28, -0.88, 20.9], [-12.6, -0.81, 20.76], [-2.75, -0.08, 21.81], [-1.47, 0.56, 23.03], [-4.29, 0.53, 22.91], [-13.62, -1.44, 23.37], [-1.73, 2.57, 25.0], [-12.0, -2.22, 24.31], [-3.7, 1.12, 25.42], [-11.46, -0.51, 25.14], [-13.46, 0.11, 6.76], [-12.15, -2.27, 7.04], [-12.65, -0.84, 8.14], [-13.79, -4.7, 7.84], [-13.28, 0.69, 9.3], [-11.74, -1.85, 9.6], [-8.94, -1.78, 8.52], [-9.89, -2.44, 10.16], [-11.05, 1.65, 10.83], [-11.06, -3.11, 11.68], [-9.65, -0.73, 11.23], [-6.98, -0.71, 11.6], [-13.86, 0.0, 12.69], [-12.59, 0.8, 13.82], [-12.57, -3.98, 13.83], [-8.42, -1.59, 13.85], [-11.2, -1.6, 13.86], [-6.95, -2.4, 14.99], [-11.2, -3.2, 16.13], [-11.19, 1.59, 16.13], [-7.04, -0.81, 16.16], [-9.82, -0.8, 16.16], [-11.1, 0.0, 17.3], [-12.59, -4.0, 18.44], [-12.57, 0.81, 18.44], [-11.19, -1.59, 18.47], [-8.44, -1.6, 18.47], [-9.71, -2.4, 19.61], [-11.18, 1.61, 20.7], [-11.19, -3.31, 20.71], [-9.78, -0.84, 20.83], [-7.18, -0.78, 20.74], [-13.76, 0.0, 21.99], [-12.38, 0.85, 22.94], [-12.34, -3.92, 23.34], [-8.22, -1.46, 23.41], [-11.0, -1.6, 22.79], [-6.49, -2.1, 24.32], [-10.54, -3.11, 25.19], [-6.19, -0.32, 25.04], [-4.65, 0.58, 44.4], [-5.49, 3.29, 44.44], [-5.74, 3.15, 42.59], [-6.03, 1.32, 42.56], [-3.59, 2.84, 42.57], [-4.52, 0.67, 40.55], [-5.48, 3.29, 40.58], [-5.74, 3.16, 38.64], [-6.06, 1.33, 38.64], [-3.59, 2.8, 38.64], [-4.48, 0.68, 36.68], [-5.49, 3.29, 36.68], [-5.74, 3.16, 34.73], [-6.06, 1.33, 34.73], [-3.59, 2.8, 34.73], [-4.48, 0.68, 32.78], [-5.49, 3.29, 32.77], [-5.78, 3.15, 30.8], [-6.12, 1.33, 30.83], [-3.6, 2.8, 30.86], [-4.31, 0.86, 28.7], [-5.54, 3.33, 28.96], [-5.83, 3.23, 27.02], [-6.16, 1.4, 27.15], [-3.68, 2.86, 27.24], [-8.52, 1.54, 44.4], [-6.6, -0.55, 44.44], [-6.85, -0.69, 42.59], [-9.9, 2.28, 42.56], [-4.7, -0.99, 42.57], [-8.39, 1.63, 40.55], [-6.58, -0.55, 40.58], [-6.84, -0.68, 38.64], [-9.93, 2.29, 38.64], [-4.7, -1.04, 38.64], [-8.36, 1.64, 36.68], [-6.6, -0.55, 36.68], [-6.84, -0.68, 34.73], [-9.93, 2.29, 34.73], [-4.7, -1.04, 34.73], [-8.36, 1.64, 32.78], [-6.6, -0.55, 32.77], [-6.85, -0.68, 30.81], [-7.17, -2.48, 30.92], [-4.75, -1.04, 30.85], [-8.25, 1.79, 28.76], [-6.85, -0.74, 28.8], [-6.94, -0.5, 26.94], [-7.21, -2.25, 26.25], [-4.74, -0.99, 27.21], [-13.5, -1.34, 44.4], [-11.58, -3.43, 44.44], [-11.83, -3.57, 42.59], [-14.88, -0.6, 42.56], [-12.44, 0.92, 42.57], [-13.37, -1.25, 40.55], [-11.56, -3.43, 40.58], [-11.83, -3.56, 38.64], [-14.91, -0.59, 38.64], [-12.44, 0.88, 38.64], [-13.34, -1.24, 36.68], [-11.58, -3.43, 36.68], [-11.83, -3.56, 34.73], [-14.91, -0.59, 34.73], [-12.44, 0.88, 34.73], [-13.34, -1.24, 32.78], [-11.58, -3.43, 32.77], [-11.85, -3.61, 30.79], [-14.88, -0.61, 30.92], [-12.42, 0.87, 30.79], [-13.32, -1.3, 28.85], [-11.82, -3.54, 28.86], [-11.54, -3.78, 26.97], [-14.85, -0.72, 27.01], [-12.39, 0.77, 27.27], [-9.63, -2.3, 44.4], [-10.47, 0.41, 44.44], [-10.72, 0.27, 42.59], [-11.01, -1.56, 42.56], [-8.57, -0.04, 42.57], [-9.5, -2.21, 40.55], [-10.46, 0.41, 40.58], [-10.72, 0.28, 38.64], [-11.04, -1.55, 38.64], [-8.57, -0.08, 38.64], [-9.46, -2.2, 36.68], [-10.47, 0.41, 36.68], [-10.72, 0.28, 34.73], [-11.04, -1.55, 34.73], [-8.57, -0.08, 34.73], [-9.46, -2.2, 32.78], [-10.47, 0.41, 32.77], [-10.67, 0.25, 30.79], [-11.01, -1.54, 30.79], [-8.57, -0.07, 30.91], [-9.28, -2.27, 28.92], [-10.36, 0.54, 28.89], [-10.68, 0.03, 27.0], [-10.96, -1.62, 27.39], [-8.69, 0.03, 26.87], [-3.54, 4.42, 44.4], [-1.61, 2.33, 44.44], [-1.87, 2.19, 42.59], [-2.16, 0.36, 42.56], [-13.55, -2.91, 42.57], [-3.41, 4.51, 40.55], [-1.6, 2.33, 40.58], [-1.86, 2.2, 38.64], [-2.19, 0.37, 38.64], [-13.55, -2.96, 38.64], [-3.38, 4.51, 36.68], [-1.62, 2.33, 36.68], [-1.86, 2.2, 34.73], [-2.19, 0.37, 34.73], [-13.55, -2.96, 34.73], [-3.38, 4.51, 32.78], [-1.62, 2.33, 32.77], [-1.88, 2.19, 30.77], [-2.2, 0.37, 30.9], [-13.54, -2.97, 30.95], [-0.62, -0.18, 28.81], [-1.52, 2.3, 28.92], [-2.1, 2.25, 26.72], [-2.19, 0.46, 27.22], [-12.86, -2.97, 25.98]], "relaxed_positions_A": [[-7.93, 0.11, 6.76], [-6.62, -2.27, 7.04], [-7.12, -0.84, 8.14], [-11.03, 0.09, 7.84], [-7.75, 0.69, 9.3], [-6.2, -1.85, 9.6], [-6.18, 3.02, 8.52], [-7.13, 2.36, 10.16], [-5.51, 1.65, 10.83], [-8.29, 1.69, 11.68], [-4.12, -0.73, 11.23], [-4.21, 4.08, 11.6], [-8.33, 0.0, 12.69], [-7.05, 0.8, 13.82], [-9.8, 0.81, 13.83], [-5.65, 3.21, 13.85], [-5.67, -1.6, 13.86], [-4.18, 2.4, 14.99], [-8.44, 1.6, 16.13], [-5.65, 1.59, 16.13], [-4.27, 3.98, 16.16], [-4.29, -0.8, 16.16], [-5.56, 0.0, 17.3], [-9.82, 0.8, 18.44], [-7.04, 0.81, 18.44], [-5.65, -1.59, 18.47], [-5.67, 3.2, 18.47], [-6.95, 2.4, 19.61], [-5.64, 1.57, 20.67], [-8.42, 1.47, 20.67], [-4.25, -0.76, 20.64], [-4.16, 4.02, 20.74], [-8.32, -0.0, 22.0], [-6.93, 0.82, 22.95], [-9.54, 0.86, 23.48], [-5.76, 3.04, 22.71], [-5.7, -1.76, 22.63], [-4.69, 2.04, 24.04], [-7.65, 2.1, 25.06], [-5.21, 3.53, 25.19], [-2.39, 0.11, 6.76], [-3.85, 2.53, 7.04], [-4.35, 3.96, 8.14], [-5.49, 0.09, 7.84], [-2.22, 0.69, 9.3], [-3.44, 2.95, 9.6], [-14.48, -1.78, 8.52], [-1.59, 2.36, 10.16], [-13.82, -3.15, 10.83], [-2.76, 1.69, 11.68], [-15.18, -0.73, 11.23], [-12.52, -0.71, 11.6], [-2.8, 0.0, 12.69], [-1.52, 0.8, 13.82], [-4.27, 0.81, 13.83], [-13.95, -1.59, 13.85], [-2.9, 3.2, 13.86], [-12.48, -2.4, 14.99], [-2.9, 1.6, 16.13], [-13.95, -3.21, 16.13], [-12.57, -0.81, 16.16], [-15.36, -0.8, 16.16], [-0.03, 0.0, 17.3], [-4.29, 0.8, 18.44], [-1.5, 0.81, 18.44], [-2.89, 3.21, 18.47], [-13.97, -1.6, 18.47], [-1.41, 2.4, 19.61], [-13.98, -3.2, 20.74], [-2.83, 1.64, 20.83], [-15.28, -0.88, 20.88], [-12.61, -0.8, 20.76], [-2.78, -0.07, 21.81], [-1.51, 0.59, 23.03], [-4.35, 0.51, 22.87], [-13.65, -1.43, 23.35], [-1.75, 2.48, 25.07], [-12.01, -2.19, 24.29], [-3.88, 0.99, 25.37], [-11.53, -0.48, 25.13], [-13.46, 0.11, 6.76], [-12.15, -2.27, 7.04], [-12.65, -0.84, 8.14], [-13.79, -4.7, 7.84], [-13.28, 0.69, 9.3], [-11.74, -1.85, 9.6], [-8.94, -1.78, 8.52], [-9.89, -2.44, 10.16], [-11.05, 1.65, 10.83], [-11.06, -3.11, 11.68], [-9.65, -0.73, 11.23], [-6.98, -0.71, 11.6], [-13.86, 0.0, 12.69], [-12.59, 0.8, 13.82], [-12.57, -3.98, 13.83], [-8.42, -1.59, 13.85], [-11.2, -1.6, 13.86], [-6.95, -2.4, 14.99], [-11.2, -3.2, 16.13], [-11.19, 1.59, 16.13], [-7.04, -0.81, 16.16], [-9.82, -0.8, 16.16], [-11.1, 0.0, 17.3], [-12.59, -4.0, 18.44], [-12.57, 0.81, 18.44], [-11.19, -1.59, 18.47], [-8.44, -1.6, 18.47], [-9.71, -2.4, 19.61], [-11.19, 1.58, 20.71], [-11.19, -3.29, 20.71], [-9.79, -0.83, 20.8], [-7.19, -0.81, 20.74], [-13.76, 0.02, 21.99], [-12.42, 0.88, 22.95], [-12.33, -3.9, 23.31], [-8.24, -1.47, 23.37], [-11.04, -1.57, 22.77], [-6.52, -2.13, 24.3], [-10.54, -3.05, 25.17], [-6.23, -0.35, 25.02], [-4.63, 0.61, 44.37], [-5.47, 3.32, 44.41], [-5.73, 3.17, 42.56], [-6.01, 1.35, 42.54], [-3.57, 2.87, 42.54], [-4.5, 0.7, 40.52], [-5.46, 3.32, 40.55], [-5.72, 3.18, 38.61], [-6.04, 1.36, 38.61], [-3.57, 2.83, 38.61], [-4.47, 0.71, 36.66], [-5.47, 3.32, 36.65], [-5.72, 3.18, 34.7], [-6.04, 1.36, 34.7], [-3.57, 2.83, 34.7], [-4.47, 0.71, 32.75], [-5.47, 3.32, 32.75], [-5.76, 3.18, 30.8], [-6.11, 1.35, 30.77], [-3.56, 2.81, 30.78], [-4.33, 0.87, 28.69], [-5.51, 3.33, 28.92], [-5.82, 3.25, 27.02], [-6.15, 1.39, 27.13], [-3.63, 2.84, 27.22], [-8.5, 1.57, 44.37], [-6.58, -0.52, 44.41], [-6.83, -0.66, 42.56], [-9.89, 2.31, 42.54], [-4.68, -0.97, 42.54], [-8.38, 1.66, 40.52], [-6.57, -0.52, 40.55], [-6.83, -0.65, 38.61], [-9.92, 2.32, 38.61], [-4.68, -1.01, 38.61], [-8.34, 1.67, 36.66], [-6.58, -0.52, 36.65], [-6.83, -0.65, 34.7], [-9.92, 2.32, 34.7], [-4.68, -1.01, 34.7], [-8.34, 1.67, 32.75], [-6.58, -0.52, 32.75], [-6.83, -0.64, 30.82], [-7.17, -2.45, 30.89], [-4.73, -1.03, 30.79], [-8.24, 1.83, 28.81], [-6.85, -0.76, 28.77], [-6.92, -0.46, 26.92], [-7.24, -2.29, 26.2], [-4.73, -1.0, 27.18], [-13.48, -1.31, 44.37], [-11.56, -3.4, 44.41], [-11.81, -3.54, 42.56], [-14.87, -0.57, 42.54], [-12.43, 0.95, 42.54], [-13.36, -1.22, 40.52], [-11.55, -3.4, 40.55], [-11.81, -3.53, 38.61], [-14.9, -0.56, 38.61], [-12.43, 0.91, 38.61], [-13.32, -1.21, 36.66], [-11.56, -3.4, 36.65], [-11.81, -3.53, 34.7], [-14.9, -0.56, 34.7], [-12.43, 0.91, 34.7], [-13.32, -1.21, 32.75], [-11.56, -3.4, 32.75], [-11.82, -3.57, 30.79], [-14.88, -0.57, 30.85], [-12.42, 0.91, 30.71], [-13.23, -1.25, 28.86], [-11.86, -3.47, 28.83], [-11.51, -3.72, 26.98], [-14.81, -0.66, 26.99], [-12.39, 0.84, 27.28], [-9.61, -2.27, 44.37], [-10.45, 0.44, 44.41], [-10.71, 0.3, 42.56], [-10.99, -1.53, 42.54], [-8.55, -0.01, 42.54], [-9.48, -2.18, 40.52], [-10.44, 0.44, 40.55], [-10.7, 0.31, 38.61], [-11.02, -1.52, 38.61], [-8.55, -0.05, 38.61], [-9.45, -2.17, 36.66], [-10.45, 0.44, 36.65], [-10.7, 0.31, 34.7], [-11.02, -1.52, 34.7], [-8.55, -0.05, 34.7], [-9.45, -2.17, 32.75], [-10.45, 0.44, 32.75], [-10.65, 0.31, 30.79], [-11.0, -1.49, 30.73], [-8.56, -0.04, 30.85], [-9.25, -2.18, 28.91], [-10.34, 0.62, 28.84], [-10.65, 0.13, 26.99], [-10.95, -1.54, 27.36], [-8.67, 0.03, 26.84], [-3.52, 4.45, 44.37], [-1.6, 2.36, 44.41], [-1.85, 2.22, 42.56], [-2.14, 0.39, 42.54], [-13.53, -2.88, 42.54], [-3.4, 4.54, 40.52], [-1.59, 2.36, 40.55], [-1.85, 2.22, 38.61], [-2.17, 0.4, 38.61], [-13.53, -2.93, 38.61], [-3.36, 4.54, 36.66], [-1.6, 2.36, 36.65], [-1.85, 2.22, 34.7], [-2.17, 0.4, 34.7], [-13.53, -2.93, 34.7], [-3.36, 4.54, 32.75], [-1.6, 2.36, 32.75], [-1.83, 2.22, 30.77], [-2.16, 0.4, 30.82], [-13.52, -2.93, 30.92], [-0.63, -0.16, 28.82], [-1.41, 2.3, 28.87], [-1.99, 2.3, 26.82], [-2.18, 0.46, 27.19], [-12.85, -2.9, 25.95]], "largest_force_eV_per_A": 0.097}, "notes_on_the_results": {"warnings": ["The slab of PtF₄ carries a field, by which its levels are put 0.56 eV higher at the interface than in its middle. The values are less sure for that.", "Alone, the slab of PtF₄ has states deep in its gap, as a face that isn't fully reconstructed does. Its bare levels, the dipole and the work may therefore be far from a real surface's, and so may the line-up where the crystals hardly bond.", "The joined cell has next to no gap in r²SCAN, so the offsets depend on how the states there are filled.", "The joined cell has rearranged, moving an atom of F in PtF₄ by 2.4 Å, and another search could end elsewhere.", "The crystals have begun to react or mix, and the values include that. These atoms have lost at least half of their shortest bonds to their own crystal, and are bonded to the other: 1 F of PtF₄ (from Pt to Ti).", "Alone, the slab of PtF₄ has rearranged, moving an atom of F by 2.1 Å. Its bare levels are that slab's, and the work is measured against it."]}, "run_times": ["structure search with the learned potential PET-MAD and D3 (245 atoms): 1,397 s on 16 vCPUs (Intel Xeon).", "r²SCAN+rVV10 potentials and edges of a bulk crystal in our DFT code, 2 runs (5 to 10 atoms): 4 to 12 s each on 16 vCPUs (AMD EPYC).", "HSE06 band edges of a bulk crystal in our DFT code, 2 runs (5 to 10 atoms): 10 to 19 s each on 16 vCPUs (AMD EPYC).", "r²SCAN+rVV10 relaxation of a slab in our DFT code, 5 runs (120 to 245 atoms): 113 to 2,794 s each on 16 vCPUs (AMD EPYC).", "r²SCAN+rVV10 single point of a slab in our DFT code, 5 runs (120 to 245 atoms): 60 to 677 s each on 16 vCPUs (AMD EPYC, Intel Xeon)."]}